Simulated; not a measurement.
{"formula": "Y2CuP2O", "space_group": "C2/m", "property": "Bader charges", "method": {"name": "r²SCAN, with Bader's analysis of the density", "program": "our DFT code", "known_error": "In our tests on over 100 crystals, our DFT code's and VASP's mean charges of an element differed by 0.01 e in the median, and by about 0.3 e at most, in perchlorates, where our DFT code's match a calculation with all the electrons."}, "notes": ["Sites are numbered by element in the order of the structure's list, and are given only where an element's atoms differ by 0.05 e or more.", "A Bader charge is not an oxidation state: in a salt it's usually smaller, and in an alloy it also counts how the atoms share the space.", "Our own script averages the atoms' charges, and gives any maximum of the density on a bond between two like atoms of a non-metal or metalloid to those atoms.", "The remaining notes are on the crystal's structure and ground state.", "r²SCAN puts Cu's and Ag's filled d levels too high, so such a compound's gap is typically 0.6 to 1.1 eV too narrow, and can close."], "caution": "The crystal's structure or ground state is in some doubt; see the notes after the results.", "structure": {"cell": {"a": 14.441, "b": 3.992, "c": 10.129, "beta": 134.25}, "sites": [["Y", "4i", 0.1234, 0, 0.4422], ["Y", "4i", 0.175, 0, 0.1419], ["Cu", "4i", 0.3578, 0, 0.1116], ["P", "4i", 0.1497, 0, 0.7684], ["P", "4i", 0.4725, 0, 0.8656], ["O", "4i", 0.2848, 0, 0.439]], "relaxed_in": "r²SCAN", "starting_structure": "a guess, made by putting other elements into a known structure and scaling its cell"}, "values": {"mean_charges_e": {"Y": 1.97, "Cu": 0.08, "P": -1.29, "O": -1.44}, "charges_of_unlike_sites_e": {"Y1": 2.07, "Y2": 1.86, "P1": -1.42, "P2": -1.17}, "mean_basin_volumes_Å3": {"Y": 13.9, "Cu": 13.6, "P": 24.7, "O": 13.7}}, "ground_state": {"method": "r²SCAN", "program": "our DFT code", "energy_above_hull_meV_per_atom": 34, "magnetic_order": "none"}, "notes_on_the_results": {"notes": ["The remaining notes are on the crystal's structure and ground state.", "The crystal's relaxation moved far from the starting structure."]}, "run_times": {"this_property": ["Our DFT code, r²SCAN single point with Bader charges (12 atoms, 180 k-points): 27 s on 4 vCPUs (AMD EPYC)."]}}